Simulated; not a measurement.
{"formula": "HfO(SO4)", "space_group": "Pnma", "property": "elastic stiffness", "method": {"name": "r²SCAN, from the stresses under small strains with the atoms relaxed, at 0 K", "program": "dft", "known_error": "In our tests of r²SCAN on semiconductors and insulators without moments, the bulk modulus was typically 6% from the measured one (167 crystals), and the shear modulus 4%, mostly too high (57)."}, "notes": ["The values leave out spin–orbit coupling.", "The remaining notes are on the crystal's structure and ground state.", "The gap in r²SCAN is typically 20 to 30% too narrow, by our tests."], "caution": "Some of these results are doubtful; see the notes after them.", "structure": {"cell": {"a": 11.591, "b": 5.527, "c": 6.923}, "sites": [["Hf", "4c", 0.0606, 0.25, 0.1619], ["S", "4c", 0.3461, 0.25, 0.9737], ["O", "4a", 0, 0, 0], ["O", "4c", 0.2247, 0.25, 0.037], ["O", "4c", 0.4191, 0.25, 0.1483], ["O", "8d", 0.1323, 0.5304, 0.3617]], "relaxed_in": "r²SCAN", "starting_structure": "a guess, made by putting other elements into another crystal's structure, and relaxing or resizing it with learned potentials"}, "values": {"bulk_modulus_GPa": null, "shear_modulus_GPa": null, "young_modulus_GPa": null, "poisson_ratio": null, "elastically_stable": null, "elastic_constants_GPa": null, "density_g_per_cm3": 4.35}, "ground_state": {"method": "r²SCAN", "program": "dft", "energy_above_hull_meV_per_atom": 8, "magnetic_order": "none"}, "notes_on_the_results": {"notes": ["A strain of about 1% moves atoms by up to 0.21 Å, too far for the stresses to be taken as linear in it, so there are no reliable elastic constants. The crystal is very soft along that motion, or unstable. Atoms of the site O3, counting that element's sites in the structure's order, move furthest, one of them roughly along [10−1], under the strain ε₂ = −1%, ε₅ = +1.5% (x along a and y in the plane of a and b).", "A linear fit to the stresses all the same gives, in GPa, C₁₁ = 199, C₁₂ = 61.4, C₁₃ = 82.0, C₂₂ = 132, C₂₃ = 56.1, C₃₃ = 133, C₄₄ = 54.5, C₅₅ = 24.5, C₆₆ = 25.6 (atoms relaxed under strains of about 1%, x along a and y in the plane of a and b). Hill's mean of those gives a bulk modulus of 93.3 GPa and a shear modulus of 36.4 GPa. These numbers may be far off, and don't count as results."]}, "run_times": {"this_property": ["r²SCAN relaxation in a fixed cell for the elastic constants, 6 runs (28 atoms, 48 k-points): from 36 s (6 steps) to 43 s (8 steps) on 16 vCPUs (AMD EPYC), summing to 4.0 min."]}}